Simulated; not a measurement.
{"material": "Cmcm SrSn(111) on I4mm BaSrTi₂O₆(100) [perovskite (110)]", "family": "metals on semiconductors and insulators", "design": {"substrate": "BaSrTi2O6", "film": "SrSn", "fit": 1}, "method": "One abrupt interface between two stoichiometric slabs in vacuum, at 0 K, with the film strained to the substrate. Indices are on the axes of each space group's standard setting. Each crystal was relaxed beforehand in r²SCAN+rVV10 in VASP. The learned potential PET-MAD ranked its faces and endings, and with D3 chose the arrangement, and but for magnetic metals and some other magnets set the film's thinning and inner displacements and each slab's far face, which DFT holds as they are. r²SCAN+rVV10 in our DFT code (PAW, 480 eV, dipole correction) relaxed up to 6 Å on each side of the interface, and the same atoms of each slab alone, for up to three pairs of endings. The values are those of the pair with the highest work of separation less the cost of its two cuts, which is the potential's less what the bare slabs gain in DFT. Band edges are those of the unstrained bulk crystals in HSE06, plus any spin–orbit shift from r²SCAN in VASP, lined up by the atoms' potentials in each slab's middle, and followed to the interface along any field there.", "check_against_measurements": {"summary": "The barriers were compared with published measurements on 249 pairs, whatever face was measured and with a pair's two barriers related by its measured gap, and were 0.45 eV off for electrons and 0.53 for holes (root mean square), with the largest misses on wide gaps. Their differences between two substrates under one metal beat predicting none, though for electrons only narrowly without the gaps of over 5 eV, but those between two metals on one substrate didn't: they were 0.44 eV off against 0.38, though 70% of those measured at 0.2 eV or more had the right sign. The works were compared with those of 62 pairs, mostly from liquid drops on ceramics or glass and then raised by 28% (the median by which the solid metals' calculated surface energies exceed their liquids' measured surface tensions), and were 0.76 J/m² too high on average, most of all on nitrides, SiC and diamond, and their differences were worse than predicting none (1.04 against 0.54 J/m²). The dipole is unchecked. Where two metals' barriers were calculated to differ by 0.65 eV or more, the measured difference was typically a third of that, so a ranking of metals is the calculation's, and may not hold in real contacts. The 25 electron barriers that were calculated at 0.6 eV or less, with 1.5 eV or more for holes, were 0.5 eV too low on average. About a fifth of the library was added after this comparison: most of its magnets, ordered alloys and semimetals, every crystal of over 24 atoms, and those with Pr, Nd or a noble gas. Eleven electron barriers with those metals, seven of them Cr's, were then 0.77 eV off, or 0.43 without Cr on BN, which was 2.2 eV too low. Three more were stopped unfinished.", "properties": {"electron barrier": {"bar": "missed, with an error in a change of substrate of 0.63 eV, against a bar of 0.40 and 1.31 for predicting no change", "least_change_taken_as_resolved": "0.65 eV"}, "hole barrier": {"bar": "missed, with an error in a change of substrate of 0.80 eV, against a bar of 0.40 and 1.71 for predicting no change", "least_change_taken_as_resolved": "0.8 eV"}}, "failed": {"a barrier's change between two metals on one substrate": "an error of 0.44 eV, against a bar of 0.40 and 0.38 for predicting no change", "work of separation": "an error in a change of 1.04 J/m², against a bar of 0.45 and 0.54 for predicting no change"}}, "known_limit": "Against measurements of liquid metals on crystals with a gap, this method's works of separation did worse than predicting no change. They are those of ideal, clean faces, and can be many times the measured ones, above all on diamond, SiC and nitrides. Our DFT code often warns that a k-mesh, which is shifted off Γ, lacks the crystal's symmetry. For 107 bulk crystals with that warning, the HSE06 gaps were within 0.1 eV of VASP's. Its effect on the slabs is untested.", "warnings": ["BaSrTi₂O₆ is a small ordered cell, which stands for a crystal whose mixed atoms are usually disordered. Its gap and band edges may differ from a random one's by a few tenths of an eV.", "Nothing tests how far the two crystals would react in time, or whether this interface could be grown. Other faces, endings or oxygen contents can give very different values."], "caution": "Some of these results are doubtful; see the notes after them.", "substrate": {"formula": "BaSrTi2O6", "space_group": "I4mm", "lattice_lengths_A": [5.577, 5.577, 7.928], "face": "(100)", "cells_in_the_ending": 1, "outer_planes_before_relaxing": "O₂, BaSrTi₂O₂ at 1.4 Å, O₄ at 2.8 Å (the cut goes through a plane of O₄, and leaves it partly filled, with O₂)", "on_the_relaxed_bare_face": "each element's outermost atom lies at a depth of 0.0 Å for O, 0.9 Å for Ba, 1.1 Å for Sr and 1.2 Å for Ti", "hse06_gap_eV": 3.31, "r2scan_rvv10_gap_without_spin_orbit_coupling_eV": 2.23, "spin_orbit_coupling_included": true, "bare_ionisation_energy_eV": 7.03, "bare_electron_affinity_eV": 3.72}, "film": {"formula": "SrSn", "space_group": "Cmcm", "lattice_lengths_A": [5.071, 12.067, 4.5], "face": "(111)", "cells_in_the_ending": 1, "outer_planes_before_relaxing": "SrSn, SrSn at 1.0 Å", "on_the_relaxed_bare_face": "each element's outermost atom lies at a depth of 0.0 Å for Sn and 0.1 Å for Sr", "note": "The lattice lengths are the unstrained crystal's, and the bare levels the strained film's.", "bare_work_function_eV": 3.44}, "fit": "2 cells of SrSn(111) on 2 of BaSrTi₂O₆(100), with [11-2] along [001], in 88.4 Å² and 172 atoms; the film is strained by +5.0% and −0.8% in the plane and −0.8% along its normal", "values": {"electron_barrier_eV": 0.07, "hole_barrier_eV": 3.23, "work_of_separation_J_per_m2": 1.39, "shortest_distance_across_A": 2.44, "interface_dipole_eV": -0.35}, "standard_errors": {"electron_barrier_eV": 0.2, "hole_barrier_eV": 0.2, "interface_dipole_eV": 0.2}, "definitions": {"electron_barrier_eV": "The substrate's conduction edge less the Fermi level.", "hole_barrier_eV": "The Fermi level less the substrate's valence edge.", "work_of_separation_J_per_m2": "The energy to part the interface into two relaxed slabs, with the film still strained.", "shortest_distance_across_A": "The shortest distance between an atom of the substrate and one of the film.", "interface_dipole_eV": "How far joining raises the film's levels against the substrate's, from where a common vacuum level puts them.", "standard_errors": "Rough allowances for tied endings, a field in a slab, charge in r²SCAN's bands or a semimetal's gap on the k-mesh. They aren't statistical, and leave out the method's own error."}, "search": ["the learned potential PET-MAD, with D3's dispersion, relaxed 32 placings, and has a work of separation of 1.44 J/m² for this one", "BaSrTi₂O₆ ends, before relaxing and in one cell of its face, in O₂, BaSrTi₂O₂ at 1.4 Å, O₄ at 2.8 Å (the cut goes through a plane of O₄, and leaves it partly filled, with O₂)", "SrSn ends, before relaxing and in one cell of its face, in SrSn, SrSn at 1.0 Å", "BaSrTi₂O₆'s indices are on its ordered cell's axes, and its (100) is the (110) face of its parent perovskite"], "other_endings": [], "bonding": "shortest distance across 2.44 Å (Sr–O, the film's atom first); contacts within 1.17 times their covalent radii and 0.7 Å of both atoms' shortest: Sr–O 13.6 per nm² at 2.44–2.92 Å, Sn–Sr 2.3 per nm² at 3.39–3.64 Å, Sn–Ba 3.4 per nm² at 3.42–4.00 Å", "structure": {"cell_A": [[0.0, 7.928, 0.0], [-11.154, 0.0, 0.0], [0.0, 0.0, 44.8]], "symbols": "O O Ba Sr Ti Ti O O O O O O Ba Sr Ti Ti O O O O O O Ba Sr Ti Ti O O O O O O Ba Sr Ti Ti O O O O O O Ba Sr Ti Ti O O O O O O Ba Sr Ti Ti O O O O O O Ba Sr Ti Ti O O O O O O Ba Sr Ti Ti O O O O O O Ba Sr Ti Ti O O O O O O Ba Sr Ti Ti O O O O O O Ba Sr Ti Ti O O O O O O Ba Sr Ti Ti O O O O O O Ba Sr Ti Ti O O O O O O Ba Sr Ti Ti O O O O Sn Sr Sr Sn Sn Sr Sr Sn Sn Sr Sr Sn Sn Sr Sr Sn Sn Sr Sr Sn Sn Sr Sr Sn Sn Sr Sr Sn Sn Sr Sr Sn", "substrate_atoms": 140, "positions_from_the_learned_potential_A": [[-4.37, 2.05, 6.81], [-1.24, 5.78, 6.81], [-5.58, 7.88, 7.73], [-5.61, 3.92, 7.98], [-2.54, 5.9, 7.98], [-3.07, 1.96, 7.97], [-2.81, 7.87, 7.86], [-2.77, 3.89, 7.97], [-1.52, 5.95, 9.47], [-4.36, 5.86, 9.16], [-4.08, 1.87, 9.46], [-1.24, 1.91, 9.19], [-2.8, 3.93, 10.74], [-2.78, 7.92, 10.73], [-5.64, 1.98, 10.7], [-5.52, 5.98, 10.69], [-5.59, 3.87, 10.69], [-5.56, 7.84, 10.7], [-4.18, 1.91, 12.1], [-1.4, 1.91, 12.1], [-1.39, 5.87, 12.11], [-4.19, 5.87, 12.11], [-5.58, 7.89, 13.5], [-5.58, 3.95, 13.5], [-2.79, 5.95, 13.5], [-2.79, 1.98, 13.5], [-2.79, 7.84, 13.5], [-2.79, 3.88, 13.5], [-1.39, 5.87, 14.89], [-4.19, 5.87, 14.89], [-4.18, 1.91, 14.89], [-1.4, 1.91, 14.89], [-2.79, 3.93, 16.28], [-2.79, 7.92, 16.28], [-5.58, 1.98, 16.28], [-5.58, 5.95, 16.28], [-5.58, 3.88, 16.28], [-5.58, 7.84, 16.28], [-4.18, 1.91, 17.68], [-1.4, 1.91, 17.68], [-1.39, 5.87, 17.68], [-4.19, 5.87, 17.68], [-5.58, 7.89, 19.07], [-5.58, 3.95, 19.07], [-2.79, 5.95, 19.07], [-2.79, 1.98, 19.07], [-2.79, 7.84, 19.07], [-2.79, 3.88, 19.07], [-1.41, 5.91, 20.53], [-4.18, 5.9, 20.51], [-4.16, 1.9, 20.53], [-1.39, 1.91, 20.5], [-2.79, 3.92, 21.84], [-2.79, 7.88, 21.83], [-5.58, 1.89, 21.89], [-5.58, 5.89, 21.79], [-5.57, 3.92, 21.87], [-5.58, 7.86, 21.91], [-4.24, 1.94, 23.36], [-1.38, 1.98, 23.29], [-1.34, 5.85, 23.38], [-4.21, 5.89, 23.31], [-5.58, 7.78, 24.73], [-5.56, 3.87, 24.45], [-2.89, 5.87, 24.59], [-2.68, 1.93, 24.58], [-2.75, 7.9, 24.63], [-2.87, 3.93, 24.72], [-3.73, 6.0, 26.2], [-1.72, 1.99, 26.11], [-9.95, 2.05, 6.81], [-6.82, 5.78, 6.81], [-0.0, 7.88, 7.73], [-0.03, 3.92, 7.98], [-8.11, 5.9, 7.98], [-8.64, 1.96, 7.97], [-8.38, 7.87, 7.86], [-8.35, 3.89, 7.97], [-7.09, 5.95, 9.47], [-9.94, 5.86, 9.16], [-9.66, 1.87, 9.46], [-6.81, 1.91, 9.19], [-8.38, 3.93, 10.74], [-8.36, 7.92, 10.73], [-0.06, 1.98, 10.7], [-11.1, 5.98, 10.69], [-0.01, 3.87, 10.69], [-11.14, 7.84, 10.7], [-9.76, 1.91, 12.1], [-6.97, 1.91, 12.1], [-6.97, 5.87, 12.11], [-9.76, 5.87, 12.11], [0.0, 7.89, 13.5], [0.0, 3.95, 13.5], [-8.37, 5.95, 13.5], [-8.37, 1.98, 13.5], [-8.37, 7.84, 13.5], [-8.37, 3.88, 13.5], [-6.97, 5.87, 14.89], [-9.76, 5.87, 14.89], [-9.76, 1.91, 14.89], [-6.97, 1.91, 14.89], [-8.37, 3.93, 16.28], [-8.37, 7.92, 16.28], [0.0, 1.98, 16.28], [0.0, 5.95, 16.28], [0.0, 3.88, 16.28], [0.0, 7.84, 16.28], [-9.76, 1.91, 17.68], [-6.97, 1.91, 17.68], [-6.97, 5.87, 17.68], [-9.76, 5.87, 17.68], [0.0, 7.89, 19.07], [0.0, 3.95, 19.07], [-8.37, 5.95, 19.07], [-8.37, 1.98, 19.07], [-8.37, 7.84, 19.07], [-8.37, 3.88, 19.07], [-6.96, 5.89, 20.5], [-9.74, 5.91, 20.54], [-9.75, 1.91, 20.52], [-6.99, 1.9, 20.53], [-8.36, 3.92, 21.84], [-8.36, 7.88, 21.83], [-0.0, 1.94, 21.78], [-11.15, 5.9, 21.9], [-0.0, 3.9, 21.85], [-11.14, 7.89, 21.94], [-9.8, 2.01, 23.33], [-6.92, 1.94, 23.36], [-6.94, 5.88, 23.3], [-9.82, 5.83, 23.38], [-11.14, 7.91, 24.66], [-0.02, 3.86, 24.57], [-8.26, 5.88, 24.58], [-8.47, 1.92, 24.59], [-8.4, 7.9, 24.57], [-8.26, 3.93, 24.73], [-7.41, 6.04, 26.17], [-9.31, 1.94, 26.19], [-10.87, 7.21, 37.99], [-8.48, 4.74, 37.84], [-7.57, 0.69, 37.2], [-10.83, 2.05, 37.08], [-7.23, 5.89, 34.85], [-10.5, 7.29, 34.63], [-9.5, 3.22, 33.97], [-7.17, 0.7, 33.76], [-9.16, 0.5, 31.54], [-6.86, 5.89, 31.45], [-0.3, 5.88, 30.76], [-9.07, 3.27, 30.61], [-5.56, 7.19, 28.67], [-8.53, 0.04, 27.46], [-2.53, 0.03, 27.31], [-11.1, 5.7, 27.4], [-5.29, 3.25, 37.99], [-2.9, 0.78, 37.84], [-1.99, 4.66, 37.2], [-5.25, 6.01, 37.08], [-1.65, 1.93, 34.85], [-4.92, 3.33, 34.63], [-3.93, 7.18, 33.97], [-1.6, 4.66, 33.76], [-3.58, 4.48, 31.54], [-1.29, 1.92, 31.45], [-5.88, 1.95, 30.82], [-3.47, 7.25, 30.62], [-11.14, 3.11, 28.63], [-2.94, 4.01, 27.37], [-8.1, 3.99, 27.28], [-5.49, 1.89, 27.49]], "relaxed_positions_A": [[-4.37, 2.05, 6.81], [-1.24, 5.78, 6.81], [-5.58, 7.88, 7.73], [-5.61, 3.92, 7.98], [-2.54, 5.9, 7.98], [-3.07, 1.96, 7.97], [-2.81, 7.87, 7.86], [-2.77, 3.89, 7.97], [-1.52, 5.95, 9.47], [-4.36, 5.86, 9.16], [-4.08, 1.87, 9.46], [-1.24, 1.91, 9.19], [-2.8, 3.93, 10.74], [-2.78, 7.92, 10.73], [-5.64, 1.98, 10.7], [-5.52, 5.98, 10.69], [-5.59, 3.87, 10.69], [-5.56, 7.84, 10.7], [-4.18, 1.91, 12.1], [-1.4, 1.91, 12.1], [-1.39, 5.87, 12.11], [-4.19, 5.87, 12.11], [-5.58, 7.89, 13.5], [-5.58, 3.95, 13.5], [-2.79, 5.95, 13.5], [-2.79, 1.98, 13.5], [-2.79, 7.84, 13.5], [-2.79, 3.88, 13.5], [-1.39, 5.87, 14.89], [-4.19, 5.87, 14.89], [-4.18, 1.91, 14.89], [-1.4, 1.91, 14.89], [-2.79, 3.93, 16.28], [-2.79, 7.92, 16.28], [-5.58, 1.98, 16.28], [-5.58, 5.95, 16.28], [-5.58, 3.88, 16.28], [-5.58, 7.84, 16.28], [-4.18, 1.91, 17.68], [-1.4, 1.91, 17.68], [-1.39, 5.87, 17.68], [-4.19, 5.87, 17.68], [-5.58, 7.89, 19.07], [-5.58, 3.95, 19.07], [-2.79, 5.95, 19.07], [-2.79, 1.98, 19.07], [-2.79, 7.84, 19.07], [-2.79, 3.88, 19.07], [-1.41, 5.91, 20.53], [-4.18, 5.89, 20.49], [-4.16, 1.9, 20.53], [-1.39, 1.91, 20.5], [-2.79, 3.92, 21.84], [-2.79, 7.88, 21.82], [-5.58, 1.89, 21.88], [-5.57, 5.89, 21.78], [-5.57, 3.92, 21.87], [-5.58, 7.86, 21.91], [-4.24, 1.94, 23.37], [-1.37, 1.98, 23.29], [-1.34, 5.86, 23.38], [-4.21, 5.89, 23.3], [-5.58, 7.78, 24.73], [-5.57, 3.88, 24.44], [-2.89, 5.87, 24.59], [-2.68, 1.93, 24.57], [-2.75, 7.9, 24.65], [-2.87, 3.92, 24.72], [-3.73, 5.99, 26.19], [-1.76, 2.0, 26.13], [-9.95, 2.05, 6.81], [-6.82, 5.78, 6.81], [-0.0, 7.88, 7.73], [-0.03, 3.92, 7.98], [-8.11, 5.9, 7.98], [-8.64, 1.96, 7.97], [-8.38, 7.87, 7.86], [-8.35, 3.89, 7.97], [-7.09, 5.95, 9.47], [-9.94, 5.86, 9.16], [-9.66, 1.87, 9.46], [-6.81, 1.91, 9.19], [-8.38, 3.93, 10.74], [-8.36, 7.92, 10.73], [-0.06, 1.98, 10.7], [-11.1, 5.98, 10.69], [-0.01, 3.87, 10.69], [-11.14, 7.84, 10.7], [-9.76, 1.91, 12.1], [-6.97, 1.91, 12.1], [-6.97, 5.87, 12.11], [-9.76, 5.87, 12.11], [0.0, 7.89, 13.5], [0.0, 3.95, 13.5], [-8.37, 5.95, 13.5], [-8.37, 1.98, 13.5], [-8.37, 7.84, 13.5], [-8.37, 3.88, 13.5], [-6.97, 5.87, 14.89], [-9.76, 5.87, 14.89], [-9.76, 1.91, 14.89], [-6.97, 1.91, 14.89], [-8.37, 3.93, 16.28], [-8.37, 7.92, 16.28], [0.0, 1.98, 16.28], [0.0, 5.95, 16.28], [0.0, 3.88, 16.28], [0.0, 7.84, 16.28], [-9.76, 1.91, 17.68], [-6.97, 1.91, 17.68], [-6.97, 5.87, 17.68], [-9.76, 5.87, 17.68], [0.0, 7.89, 19.07], [0.0, 3.95, 19.07], [-8.37, 5.95, 19.07], [-8.37, 1.98, 19.07], [-8.37, 7.84, 19.07], [-8.37, 3.88, 19.07], [-6.97, 5.89, 20.49], [-9.74, 5.91, 20.54], [-9.75, 1.91, 20.5], [-6.99, 1.9, 20.52], [-8.36, 3.91, 21.85], [-8.36, 7.88, 21.82], [0.01, 1.94, 21.78], [-11.15, 5.9, 21.9], [-0.0, 3.9, 21.85], [-11.14, 7.89, 21.95], [-9.8, 2.0, 23.32], [-6.91, 1.95, 23.36], [-6.93, 5.88, 23.3], [-9.82, 5.84, 23.39], [-11.14, 7.91, 24.66], [-0.01, 3.85, 24.57], [-8.26, 5.88, 24.58], [-8.46, 1.92, 24.58], [-8.4, 7.9, 24.58], [-8.27, 3.93, 24.74], [-7.43, 6.04, 26.18], [-9.33, 1.94, 26.17], [-10.85, 7.23, 38.04], [-8.46, 4.76, 37.89], [-7.55, 0.71, 37.25], [-10.81, 2.07, 37.13], [-7.21, 5.91, 34.9], [-10.48, 7.31, 34.68], [-9.49, 3.24, 34.01], [-7.16, 0.72, 33.81], [-9.14, 0.52, 31.59], [-6.85, 5.91, 31.48], [-0.31, 5.89, 30.76], [-9.1, 3.29, 30.63], [-5.58, 7.13, 28.68], [-8.55, 0.05, 27.49], [-2.54, 0.02, 27.33], [-11.12, 5.69, 27.41], [-5.27, 3.27, 38.04], [-2.88, 0.8, 37.89], [-1.97, 4.68, 37.25], [-5.23, 6.03, 37.13], [-1.64, 1.95, 34.9], [-4.9, 3.35, 34.68], [-3.91, 7.21, 34.01], [-1.58, 4.68, 33.81], [-3.55, 4.5, 31.59], [-1.29, 1.93, 31.5], [-5.89, 1.96, 30.81], [-3.51, 7.27, 30.64], [-11.16, 3.08, 28.68], [-2.95, 4.01, 27.38], [-8.13, 3.99, 27.29], [-5.54, 1.88, 27.49]], "largest_force_eV_per_A": 0.056}, "notes_on_the_results": {"warnings": ["BaSrTi₂O₆'s bare levels, and so the dipole, are those of its partly filled plane, and may be far from a real surface's. So may the line-up, where the crystals hardly bond.", "The Fermi level has reached r²SCAN's own conduction band, whose carriers hold it back, so the barriers are less sure. The edges are read just behind the relaxed atoms.", "The joined cell has rearranged, moving an atom of O in BaSrTi₂O₆ by 2.4 Å, and another search could end elsewhere."]}, "run_times": ["structure search with the learned potential PET-MAD and D3 (172 atoms): 623 s on 16 vCPUs (AMD EPYC).", "r²SCAN+rVV10 potentials and edges of a bulk crystal in our DFT code (10 atoms): 10 s on 16 vCPUs (AMD EPYC).", "HSE06 band edges of a bulk crystal in our DFT code (10 atoms): 11 s on 16 vCPUs (AMD EPYC).", "r²SCAN+rVV10 relaxation of a slab in our DFT code, 3 runs (32 to 172 atoms): 38 to 244 s each on 16 vCPUs (Intel Xeon).", "r²SCAN+rVV10 single point of a slab in our DFT code (172 atoms): 256 s on 60 vCPUs (Intel Xeon).", "r²SCAN+rVV10 single point of a slab in our DFT code, 2 runs (32 to 140 atoms): 68 to 153 s each on 16 vCPUs (Intel Xeon)."]}